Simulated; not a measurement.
{"formula": "FrAgGeO3", "space_group": "C2/m", "property": "effective masses", "method": {"name": "r²SCAN without spin–orbit coupling or phonons, as the bare bands' conductivity masses, averaged over each edge's carriers at 300 K", "program": "The DFT code and BoltzTraP2 26.3.1", "known_error": "In our tests against HSE06 with spin–orbit coupling, r²SCAN's mean masses were 8% off for the electrons of 12 semiconductors and 13% off for the holes of nine, which were mostly too light."}, "notes": ["A carrier's mass is the harmonic mean over directions.", "The distance to the next band is the least at one k-point, among the states within 0.1 eV of the edge.", "Spin–orbit coupling on its heavy atoms can change the masses markedly.", "Coordinates of k are in the reciprocal axes of the conventional cell.", "The remaining notes are on the crystal's structure and ground state.", "Nearly all the compounds of Fr from which the hull is built are copies of like elements' compounds, so a missing competing phase is likelier than usual.", "r²SCAN puts Cu's and Ag's filled d levels too high, so such a compound's gap is typically 0.8 to 1.5 eV too narrow, and can close."], "values": {"electron_mass_mₑ": 0.55, "electron_masses_by_direction_mₑ": {"at 11° from the normal to the ab plane": 0.42, "along b": 0.58, "at 11° from a": 0.74}, "electron_density_of_states_mass_mₑ": 0.55, "effective_density_of_conduction_states_at_300_K_per_cm3": 1e+19, "conduction_bottom_at": "Γ", "distance_to_the_next_conduction_band_eV": 1.89, "hole_mass_mₑ": 1.2, "hole_masses_by_direction_mₑ": {"along b": 0.45, "at 4° from the normal to the ab plane": 4.8, "at 4° from a": 17}, "hole_density_of_states_mass_mₑ": 2.6, "effective_density_of_valence_states_at_300_K_per_cm3": 1.1e+20, "valence_top_at": "zone-boundary point k = (1, 0, −0.5)", "distance_to_the_next_valence_band_eV": 0.66}, "structure": {"cell": {"a": 13.278, "b": 6.29, "c": 7.641, "beta": 120.66}, "sites": [["Fr", "4i", 0.1912, 0, 0.7064], ["Ag", "4g", 0, 0.2448, 0], ["Ge", "4i", 0.4545, 0, 0.6165], ["O", "4i", 0.3975, 0, 0.3429], ["O", "8j", 0.0808, 0.2636, 0.3121]], "relaxed_in": "r²SCAN", "starting_structure": "a guess, made by putting other elements into another crystal's structure, with its cell estimated from like compounds, by learned potentials and a fit to DFT's volumes"}, "ground_state": {"method": "r²SCAN", "program": "dft", "energy_above_hull_meV_per_atom": 29, "magnetic_order": "none"}, "run_times": {"this_property": ["r²SCAN single point with band energies, 5 runs (12 atoms, 36 k-points): from 5 s (bands at 69 k-points) to 43 s (bands at 281 k-points) on 16 vCPUs, summing to 2.5 min.", "BoltzTraP2, band interpolation and Boltzmann transport (12 atoms, 2 bands, 570 irreducible k-points): 5 s on 4 vCPUs (AMD EPYC).", "Together these used 40 vCPU-minutes."]}}